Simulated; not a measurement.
{"reaction": "Ru(tmm)(CO)2 + cyclo[NHSiH2NHSiH2] → RuH(cyclo[NSiH2NHSiH2])(tmm)(CO)2", "site": "cyclo[NHSiH2NHSiH2] stands for a silazane ring of two Si. The surface is silicon nitride.", "fragment": "Ru(tmm)(CO)2 is a fragment of the precursor Ru(tmm)(CO)3, and the cost of making it is left out.", "what": "Oxidative addition.", "abbreviations": {"tmm": "trimethylenemethane, C4H6"}, "about": "In area-selective deposition, unwanted growth often starts at a few sites or flaws of the surface that should stay bare. This is one first reaction at such a site, of a precursor, a fragment of one, an inhibitor, a co-reactant or a by-product. The second reactant is a small molecule that stands for one site of a surface, and its other groups only cap the bonds that would go on into the solid. It's free in the gas, so it lacks the solid's stiffness, crowding and neighbouring sites, and a cap that bends round and binds can set a value or a trend. Each molecule is taken as a monomer, though some dimerise, as many of Al's do. The entropies and rates are those of two free molecules, so they don't give a chance of sticking to a surface. The reaction was listed by rule, so the same pair may react faster in another way, and its molecules may never have been made. A complex may be held by a cap, and needn't be the lowest. Formulas show which atoms were joined at the start, and no multiple bonds.", "method": {"program": "PySCF 2.15.1, in Gaussian basis sets with density fitting. Elements beyond Kr have scalar-relativistic core potentials, and lighter ones no relativity.", "search": "The learned potential OrbMol-v2 searched each molecule's shapes, conformers and spins. It sought the path from random guesses with the bonds half made, and by drawing the free molecules together, and followed each saddle down on both sides. Isomers of one complex are taken to interconvert freely.", "structures": "The lowest few forms of each molecule and the lowest path's saddles were relaxed in ωB97X-D3(BJ), in def2-TZVP with def2-SVP on C and H. So were that path's intermediates, and the reactants' complex and the deepest one where the potential binds them by over 34 kJ/mol, in one whole spin. That functional also gave the harmonic vibrations (by finite differences), the dipoles, the Mayer bond orders and the Hirshfeld charges, whose free atoms are spherical, spin-restricted Hartree–Fock ones."}, "no_result": "No minimum was found in which RuH(cyclo[NSiH2NHSiH2])(tmm)(CO)2 stays as it's written. In ωB97X-D3(BJ) the lowest of its 2 starts relaxed to a form in which a new C–H bond has formed and a ligand has left the Ru. So no path was sought.", "run_times": ["search over shapes, conformers and spins, with the learned potential OrbMol-v2, 2 runs (10 to 15 atoms): 28 to 71 s each on 4 vCPUs (AMD EPYC).", "ωB97X-D3(BJ) relaxations and vibrations, and single points in four functionals, in PySCF, 2 runs (10 to 15 atoms): 187 to 1,134 s each on 8 vCPUs (AMD EPYC).", "search over shapes, conformers and spins, with the learned potential OrbMol-v2 (25 atoms): 144 s on 16 vCPUs (Intel Xeon).", "ωB97X-D3(BJ) relaxations and vibrations, and single points in four functionals, in PySCF (25 atoms): 1,343 s on 16 vCPUs (Intel Xeon)."]}